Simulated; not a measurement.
{"property": "nucleation of a metal on a surface: a small cluster, flat against heaped", "metal": "Re", "atoms": 6, "substrate": "hydroxylated α-Al₂O₃(0001), with 15.3 bridging OH per nm²", "series": ["Re clusters on hydroxylated α-Al₂O₃(0001), with 15.3 bridging OH per nm², by the number of atoms", "Clusters of 6 atoms on hydroxylated α-Al₂O₃(0001), with 15.3 bridging OH per nm², by the metal", "Clusters of 6 Re atoms, by the substrate"], "slab": "The slab was cut from the bulk crystal, with 4 Al–O₃–Al layers, of which the lowest is held. Each outer Al was replaced by three H. Its back is bare and relaxed. Its cell has 154 atoms.", "method": "Plane-wave PAW DFT, with a dipole correction, a 2×2 k-mesh and 0.03 eV of Gaussian smearing, from which the energies are extrapolated to none. r²SCAN+rVV10 (cutoff 570 eV) chose the structures. PBEsol (510 eV) and rev-vdW-DF2 (510 eV) relaxed those again wherever they give a value, with no wider search. All are on r²SCAN+rVV10's lattice. HSE06+D3(BJ) (510 eV) gives single points on r²SCAN+rVV10's structures. In the DFT code each final energy had a search for lower electronic states with collinear spins, which doesn't try every magnetic order. There is no spin–orbit, zero-point or thermal term, and no vibrations were calculated. The free atom is in each method's lowest state, which needn't be the real atom's.", "search": "The learned potentials PET-MAD-S v1.6.0 and PET-OMat-S v1.0.0 (with D3) and a third one relaxed 522 random, grown and altered starts, and any that split or came within 4.3 Å of its periodic image was dropped. r²SCAN+rVV10 at 450 eV on a 1×1 k-mesh shifted off Γ began to relax 15 of their low structures, and went on with 5, of which 2 had the full settings. A potential also chose some of the relaxations' steps, but every structure here ends on DFT's own forces (at most 0.06 eV/Å, or 0.08 in the other relaxed methods).", "definitions": "A cluster is heaped if an atom sits on top of others, or stands over 1.2 Å above one and clearly further from the slab, so an upright one counts. Any other is called flat, and can be tilted, puckered or even three-dimensional. Either may be a saddle. One under which a bond of the slab has parted counts apart, as reacted. Reactions, alloying and defects weren't searched for. But for their difference, the energies are of the lower of flat and heaped, and a positive binding is a gain.", "known_errors": "This method missed our own marks against measurements. In r²SCAN+rVV10, dimers' binding on metals had a median error of 47% (0.09 eV; always guessing the measured median gives 34%), too strong in 6 of 14, with the right sign in 10 of 11 changes over 0.1 eV. Lone atoms' binding, nearly all on metals, had a median error of 26% (0.53 eV; always guessing the measured median gives 15%), too strong in 21 of 26, with the right sign in 48 of 62 changes over 0.1 eV. Whether the flat cluster of six is the lower gave the observed wetting in 50 of 59 pairs, and wrongly said 'wets' in 9 and 'does not wet' in 0, while guessing that metals alone are wetted gets 50. No nitride, silica or passivated face was among these. A search of twice the effort from another seed, on 25 random pairs of this sort, ended over 0.1 eV lower for 8 of 129 structures and as much higher for 1 (by at most 1.2 eV, or 11% of that one's binding against free atoms). It found 6 forms that the first hadn't, and missed 3. With a denser mesh (and a metal one layer thicker) or a wider sheet, the binding per atom of 12 clusters of four against free atoms moved by at most 0.09 eV (2%). Heaped less flat moved by at most 0.11 eV (10% of its mean size), but for one case whose new search missed the lowest heap, by 2.0 eV.", "doubts": ["Some of these results are doubtful; see the notes after them."], "energies_eV": {"binding per atom, against lone adatoms": {"r²SCAN+rVV10": 3.77, "PBEsol": 4.73, "rev-vdW-DF2": 4.25, "HSE06+D3(BJ)": 3.2}, "binding of the last atom, against a lone adatom": {"r²SCAN+rVV10": 6.01, "PBEsol": 7.22, "rev-vdW-DF2": 6.49}, "energy per atom over the bulk metal": {"r²SCAN+rVV10": 3.41, "PBEsol": 3.39, "rev-vdW-DF2": 3.23}, "binding per atom, against free atoms": {"r²SCAN+rVV10": 4.55, "PBEsol": 5.4, "rev-vdW-DF2": 4.85, "HSE06+D3(BJ)": 4.02}, "binding against two clusters, of 4 and 2 atoms": {"r²SCAN+rVV10": 7.61, "PBEsol": 8.14, "rev-vdW-DF2": 7.3, "HSE06+D3(BJ)": 7.04}, "binding against two clusters, of 3 and 3 atoms": {"r²SCAN+rVV10": 8.24, "PBEsol": 8.76, "rev-vdW-DF2": 7.96}}, "agreement_on_the_sign": {"binding per atom, against lone adatoms": "all 4 methods agree"}, "forms_not_found": {"flat": "The potentials' search gave no flat structure, so DFT tried none."}, "reacted_over_the_lowest_intact_in_r²SCAN+rVV10_eV": -2.09, "structures_in_r²SCAN+rVV10": {"surface_cell_ang": [[12.58, 0.0], [-6.29, 10.89]], "heaped": {"shape": "three-dimensional", "raised_atoms": 4, "distances_between_neighbours_ang": [2.39, 2.39, 2.4, 2.41, 2.42, 2.42, 2.43, 2.43, 2.44, 2.45, 2.46, 2.48], "each_atom's_nearest_in_the_slab_ang": ["H 2.84, H 2.97, H 3.17", "O 2.23, O 2.42, H 2.53", "O 2.24", "H 3.89", "H 2.70", "H 4.42"], "heights_over_the_clean_slab's_highest_atom_but_H_ang": [3.1, 1.87, 2.25, 4.28, 3.46, 4.68], "largest_move_of_a_slab_atom_but_H_ang": 0.17, "bader_charge_e": 0.09, "atoms'_Hirshfeld_moments_muB": [-0.7, 0.1, 0.2, -0.8, -0.6, 0.1], "moment_of_the_cell_muB": -2.0, "highest_filled_and_lowest_empty_level_on_the_mesh_from_the_vacuum_eV": [-3.96, -3.44], "binding_within_the_cluster_lifted_off_and_frozen_eV": 23.72, "binding_of_that_frozen_cluster_to_the_slab_eV": 3.58, "distance_to_its_periodic_image_ang": 9.2, "atoms_from_its_middle_ang": ["Re -1.70 0.03 -0.17", "Re 0.16 -1.00 -1.40", "Re 0.09 1.39 -1.02", "Re -0.10 -1.40 1.01", "Re 1.69 0.02 0.18", "Re -0.14 0.96 1.41"], "nearest_slab_atoms_ang": ["O -0.63 -0.49 -3.42", "O 0.18 2.16 -3.13", "O 0.99 -2.38 -3.20", "H -1.47 -2.65 -2.41", "H 2.12 0.30 -2.47", "H 1.81 -1.85 -3.30", "H -1.55 -0.15 -3.34", "H 0.94 2.78 -3.20", "H -2.25 1.68 -2.41", "H -3.47 -0.85 -2.38", "O 2.06 0.17 -3.44", "O -1.55 -2.91 -3.35", "H -1.37 3.98 -2.39", "Al 0.54 0.67 -4.25", "Al -0.41 -1.95 -4.59"]}, "reacted": {"shape": "three-dimensional", "distances_between_neighbours_ang": [2.33, 2.36, 2.39, 2.4, 2.41, 2.41, 2.44, 2.45, 2.49, 2.49, 2.58, 2.67], "each_atom's_nearest_in_the_slab_ang": ["O 2.16, H 2.26, O 2.29", "H 1.75, O 2.36", "O 2.28, O 2.30, O 2.36, H 2.44", "H 3.12", "H 3.33", "H 3.44"], "heights_over_the_clean_slab's_highest_atom_but_H_ang": [1.78, 2.27, 1.67, 3.49, 3.93, 3.83], "slab_bonds_parted": {"H–O": 1}, "largest_move_of_a_slab_atom_but_H_ang": 0.18, "bader_charge_e": 1.05, "atoms'_Hirshfeld_moments_muB": [-0.1, -0.1, -0.2, 0.8, 0.7, 0.8], "moment_of_the_cell_muB": 2.0, "highest_filled_and_lowest_empty_level_on_the_mesh_from_the_vacuum_eV": [-4.19, -3.39], "distance_to_its_periodic_image_ang": 9.6, "atoms_from_its_middle_ang": ["Re 1.00 -0.97 -1.05", "Re -1.60 -0.58 -0.56", "Re 0.08 1.28 -1.16", "Re 1.49 0.57 0.67", "Re -0.03 -1.30 1.10", "Re -0.94 1.01 1.00"], "nearest_slab_atoms_ang": ["H -3.30 -0.96 -0.51", "O 0.43 -0.12 -2.95", "H -0.44 -2.43 -2.00", "O 1.16 2.47 -2.77", "O 2.10 -2.07 -2.73", "O -1.34 2.25 -2.77", "O -2.26 -0.58 -2.83", "H -1.56 2.86 -2.04", "H -1.46 -0.06 -3.03", "H 2.90 -1.50 -2.80", "H 3.17 0.67 -1.96", "O -0.44 -2.62 -2.98", "H 1.94 3.04 -2.62", "H -3.66 1.21 -1.94", "Al 1.61 0.97 -3.78", "Al 0.67 -1.58 -4.12", "H -0.08 4.37 -1.96", "O 3.14 0.54 -2.92", "H -4.65 -0.89 -1.94", "H -2.84 -3.40 -1.96"]}}, "states_in_HSE06+D3(BJ)": {"heaped": {"moment_of_the_cell_muB": 0.0, "highest_filled_and_lowest_empty_level_on_the_mesh_from_the_vacuum_eV": [-3.9, -2.96]}, "clean slab": {"band_edges_from_the_vacuum_on_a_3x3_mesh_through_Gamma_eV": [-6.32, -0.63]}}, "lone_adatom": {"binding_against_the_free_atom_eV": {"r²SCAN+rVV10": 0.78, "PBEsol": 0.67, "rev-vdW-DF2": 0.6, "HSE06+D3(BJ)": 0.82}, "in_r²SCAN+rVV10": {"each_atom's_nearest_in_the_slab_ang": ["O 2.32"], "heights_over_the_clean_slab's_highest_atom_but_H_ang": [2.3], "largest_move_of_a_slab_atom_but_H_ang": 0.06, "bader_charge_e": 0.03, "atoms'_Hirshfeld_moments_muB": [4.8], "moment_of_the_cell_muB": 5.0, "highest_filled_and_lowest_empty_level_on_the_mesh_from_the_vacuum_eV": [-4.26, -2.43]}}, "free_atom's_unpaired_electrons": {"r²SCAN+rVV10": 5.0, "PBEsol": 5.0, "rev-vdW-DF2": 5.0, "HSE06+D3(BJ)": 5.0}, "bulk_metal_cohesive_energy_eV": {"r²SCAN+rVV10": 7.96, "PBEsol": 8.79, "rev-vdW-DF2": 8.08}, "clean_slab_in_r²SCAN+rVV10": {"band_edges_from_the_vacuum_on_a_3x3_mesh_through_Gamma_eV": [-5.57, -0.57]}, "other_runs": "Those of the lone adatom, the clean slab and the other references are in this pair's record of two atoms, and each smaller cluster's in its own.", "notes_on_the_results": {"doubts": ["With 5 and 6 Re a reacted structure lies lower in r²SCAN+rVV10, so the intact ones that the energies use are only metastable.", "The program questioned the state or energy of the lone adatom in HSE06+D3(BJ) (dispersion_reference_change) and the heaped cluster in HSE06+D3(BJ) (dispersion_reference_change)."]}, "run_times": ["relaxations with a learned potential, and not DFT, 4 runs (160 atoms): 2 to 32 s each on one shared H100.", "search for a cluster's structures on the learned potential PET-MAD-S v1.6.0 (160 atoms): 1,569 s on 8 vCPUs (AMD EPYC).", "search for a cluster's structures on the learned potential PET-OMat-S v1.0.0 (160 atoms): 1,000 s on 8 vCPUs (Intel Xeon).", "r²SCAN+rVV10 points of a first look at a cluster, in the DFT code, 8 runs (160 atoms): 375 to 912 s each on 8 vCPUs (AMD EPYC 9755, Intel Xeon).", "r²SCAN+rVV10 points of a first look at a cluster (first steps chosen on PET-MAD-S v1.6.0, corrected to them), in the DFT code, 3 runs (160 atoms): 488 to 623 s each on 8 vCPUs (AMD EPYC 9755).", "r²SCAN+rVV10 points of a first look at a cluster (first steps chosen on PET-OMat-S v1.0.0, corrected to them), in the DFT code, 4 runs (160 atoms): 551 to 788 s each on 8 vCPUs (AMD EPYC, AMD EPYC 9755).", "r²SCAN+rVV10 points that relax a cluster, in the DFT code, 5 runs (160 atoms): 195 to 1,208 s each on 8 vCPUs (AMD EPYC, Intel Xeon).", "r²SCAN+rVV10 points that relax a cluster, with the search for lower states, in the DFT code, 3 runs (160 atoms): 1,050 to 4,252 s each on 16 vCPUs (AMD EPYC, Intel Xeon).", "PBEsol points that relax a cluster, with the search for lower states, in the DFT code (160 atoms): 650 s on 16 vCPUs (AMD EPYC).", "rev-vdW-DF2 points that relax a cluster, with the search for lower states, in the DFT code (160 atoms): 402 s on 16 vCPUs (Intel Xeon).", "HSE06+D3(BJ) single point of a cluster on its slab, with the search for lower states, in the DFT code (160 atoms): 209 s on one H100.", "r²SCAN+rVV10 single points of a cluster lifted off its slab, with the search for lower states, in the DFT code (6 atoms): 764 s on 8 vCPUs (Intel Xeon)."]}